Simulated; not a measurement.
{"formula": "In5AtBr4", "space_group": "C2/m", "property": "band gap", "method": {"name": "HSE06, without phonons or spin–orbit coupling, but for the values that name the coupling", "program": "dft", "known_error": "We have no test against measurement on compounds of Po or At, and in our tests on 56 of Tl, Pb or Bi, HSE06 without spin–orbit coupling missed the measured gap by 0.5 eV on average, and was usually too wide."}, "notes": ["The change that spin–orbit coupling makes to the gap is from HSE06 made self-consistent with it.", "In our tests on 16 gaps under 4 eV, HSE06 with the coupling was 0.2 eV narrower than measured on average, and it can be 1 eV narrower in an ionic crystal.", "Coordinates of k are in the reciprocal axes of the conventional cell.", "The remaining notes are on the crystal's structure and ground state.", "Nearly all the compounds of At from which the hull is built are copies of like elements' compounds, so a missing competing phase is likelier than usual.", "Spin–orbit coupling, left out unless a result names it, is strong in At. In our r²SCAN tests it raised four astatides' formation energies by 0.2 eV per At atom, lowered KAtF₄'s by as much, and narrowed the astatides' gaps by up to 0.9 eV."], "values": {"band_gap_eV": 1.12, "gap_type": "indirect", "valence_top_at": "zone-boundary point k = (0, 0, 0.5)", "conduction_bottom_at": "zone-boundary point k = (0.5, 0.5, −0.5)", "least_direct_gap_eV": 1.23, "least_direct_gap_at": "zone-boundary point k = (0, 0, 0.5)", "band_gap_with_spin_orbit_eV": 0.93, "least_direct_gap_with_spin_orbit_eV": 1.04}, "structure": {"cell": {"a": 14.386, "b": 4.515, "c": 11.563, "beta": 115.86}, "sites": [["In", "2a", 0, 0, 0], ["In", "4i", 0.2067, 0, 0.8685], ["In", "4i", 0.3538, 0, 0.5683], ["At", "2c", 0, 0, 0.5], ["Br", "4i", 0.2206, 0, 0.2506], ["Br", "4i", 0.465, 0, 0.1754]], "relaxed_in": "r²SCAN+rVV10", "starting_structure": "a guess, made by putting other elements into another crystal's structure, with its cell estimated from like compounds, by learned potentials and a fit to DFT's volumes"}, "ground_state": {"method": "r²SCAN+rVV10", "program": "dft", "energy_above_hull_meV_per_atom": 60, "band_gap_eV": 0.91, "band_gap_with_spin_orbit_eV": 0.74, "magnetic_order": "none"}, "notes_on_the_results": {"notes": ["The coupling changes the ground state's gap by at most a third, and on average narrows its direct gaps by under a third of the least one, so the bands are taken not to be inverted by it."]}, "run_times": {"this_property": ["HSE06 single point with band energies, 3 runs (10 atoms, bands at 3 k-points): from 25 s (30 k-points) to 41 s (54 k-points) on 16 vCPUs (Intel Xeon), summing to 92 s.", "HSE06+SOC single point with band energies (10 atoms, 30 k-points, bands at 1 k-point): 8.3 min on 32 vCPUs (Intel Xeon).", "Together these used 4.8 vCPU-hours."]}}